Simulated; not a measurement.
{"series": "Pairs of As on a site of C with a defect on a site of C in diamond, at the charge 0", "what_changes": "the partner", "about": "These values are gathered from the members' own records, and the series may have further members that aren't given here. A pair of members is compared in the methods that have both. The methods disagree on it if two put it in opposite orders, each by more than any stated margin, and it's otherwise too close to tell if one is within that margin. Signs are counted likewise. A percentage is null where the mean size is within the margin. Agreement between methods doesn't show that they're right.", "quantities": [{"quantity": "the relaxation volume, in Å³", "methods_and_checks": ["Plane-wave PAW DFT, from supercells' stresses, with each method on its own lattice. Against measurements, and as a share of their mean size, HSE06 missed the volumes of 12 dopants in Si, Ge, GaAs and diamond by 20% on average, the pressure shifts of 16 levels in Si, Ge, GaAs and InP by 19%, and the traceless dipoles of 6 defects in Si and diamond by 26%, with every clear sign right. Most of those levels' shifts are largely the band's own. No other host was checked, and so no oxide or nitride."], "members": [{"member": "Al on a site of C", "note": "In the search this pair lay above its separated parts at every Fermi level, so it isn't bound, and would last only while they can't move.", "HSE06": 20.0, "DD-r²SCAN": 20.1, "r²SCAN": 20.5}, {"member": "B on a site of C", "HSE06": 12.2, "DD-r²SCAN": 12.3, "r²SCAN": 12.5}, {"member": "Be on a site of C", "HSE06": 12.7, "DD-r²SCAN": 12.8, "r²SCAN": 13.1}, {"member": "Mg on a site of C", "HSE06": 18.4, "DD-r²SCAN": 18.5, "r²SCAN": 19.0}, {"member": "N on a site of C", "HSE06": 12.2, "DD-r²SCAN": 12.3, "r²SCAN": 12.6}, {"member": "a vacancy of C", "HSE06": 5.0, "DD-r²SCAN": 5.0, "r²SCAN": 5.2}], "agreement": {"margin": 0.7, "all methods": {"on_each_member's_sign": {"agree": 6, "disagree": 0}, "on_each_pair's_order": {"agree": 12, "disagree": 0, "too_close_to_tell": 3}}, "DD-r²SCAN against HSE06": {"on_each_member's_sign": {"agree": 6, "disagree": 0}, "on_each_pair's_order": {"agree": 12, "disagree": 0, "too_close_to_tell": 3}, "mean_difference": 0.0833, "mean_absolute_difference_as_percent_of_the_mean_size": 0.6, "mean_absolute_difference_in_changes_between_members_as_percent_of_their_mean_size": 0.5}, "r²SCAN against HSE06": {"on_each_member's_sign": {"agree": 6, "disagree": 0}, "on_each_pair's_order": {"agree": 12, "disagree": 0, "too_close_to_tell": 3}, "mean_difference": 0.4, "mean_absolute_difference_as_percent_of_the_mean_size": 3.0, "mean_absolute_difference_in_changes_between_members_as_percent_of_their_mean_size": 2.8}}}]}